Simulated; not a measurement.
{"series": "Paramagnetic pairs with In on a site of Sn in rutile SnO₂, at the charge -1", "what_changes": "its partner (a small v is a vacancy)", "about": "These values are gathered from the members' own records, and the series may have further members that aren't given here. A pair of members is compared in the methods that have both. The methods disagree on it if two put it in opposite orders, each by more than any stated margin, and it's otherwise too close to tell if one is within that margin. Signs are counted likewise. A percentage is null where the mean size is within the margin. Agreement between methods doesn't show that they're right.", "quantities": [{"quantity": "the principal hyperfine coupling of ¹⁷O, for the shell and along the axis where it's largest in HSE06, in MHz", "methods_and_checks": ["These are calculated by DFT in VASP, in HSE06, a dielectric-dependent PBE0, r²SCAN and PBEsol, all at HSE06's static structure, with no spin–orbit coupling. Even in the hybrids, a small isotropic part can be off by tens of per cent or more for that reason, as each record's tests on radicals show. Each cell has one k-point. For the same spin density a coupling goes as 1/S. Against measured couplings, HSE06's median error in size was 7% for nuclei other than transition-metal guests' own, which passed our check, and 39% for those, which missed it: d³ and d⁵ ions were too small, and the d⁷ and d⁸ ions of Co, Ni and Cu too large."], "members": [{"member": "Al_Sn, S = 1/2", "HSE06": -314.0, "DD-PBE0": -313.0, "r²SCAN": -324.0, "PBEsol": -182.0}, {"member": "Ga_Sn, S = 1/2", "HSE06": -317.0, "DD-PBE0": -317.0, "r²SCAN": -330.0, "PBEsol": -178.0}, {"member": "In_Sn, S = 1/2", "HSE06": -315.0, "DD-PBE0": -315.0, "r²SCAN": -300.0, "PBEsol": -154.0}], "agreement": {"margin": 1.0, "all methods": {"on_each_member's_sign": {"agree": 3, "disagree": 0}, "on_each_pair's_order": {"agree": 1, "disagree": 2}}, "DD-PBE0 against HSE06": {"on_each_member's_sign": {"agree": 3, "disagree": 0}, "on_each_pair's_order": {"agree": 2, "disagree": 0, "too_close_to_tell": 1}, "mean_difference": 0.333, "mean_absolute_difference_as_percent_of_the_mean_size": 0.1, "mean_absolute_difference_in_changes_between_members_as_percent_of_their_mean_size": 33.3}, "r²SCAN against HSE06": {"on_each_member's_sign": {"agree": 3, "disagree": 0}, "on_each_pair's_order": {"agree": 2, "disagree": 0, "too_close_to_tell": 1}, "mean_difference": -2.67, "mean_absolute_difference_as_percent_of_the_mean_size": 4.0, "mean_absolute_difference_in_changes_between_members_as_percent_of_their_mean_size": 933.3}, "PBEsol against HSE06": {"on_each_member's_sign": {"agree": 3, "disagree": 0}, "on_each_pair's_order": {"agree": 1, "disagree": 1, "too_close_to_tell": 1}, "mean_difference": 144.0, "mean_absolute_difference_as_percent_of_the_mean_size": 45.7, "mean_absolute_difference_in_changes_between_members_as_percent_of_their_mean_size": 966.7}}}, {"quantity": "the principal hyperfine coupling of ¹¹⁹Sn, for the shell and along the axis where it's largest in HSE06, in MHz", "methods_and_checks": ["These are calculated by DFT in VASP, in HSE06, a dielectric-dependent PBE0, r²SCAN and PBEsol, all at HSE06's static structure, with no spin–orbit coupling. Even in the hybrids, a small isotropic part can be off by tens of per cent or more for that reason, as each record's tests on radicals show. Each cell has one k-point. For the same spin density a coupling goes as 1/S. Against measured couplings, HSE06's median error in size was 7% for nuclei other than transition-metal guests' own, which passed our check, and 39% for those, which missed it: d³ and d⁵ ions were too small, and the d⁷ and d⁸ ions of Co, Ni and Cu too large."], "members": [{"member": "Al_Sn, S = 1/2", "HSE06": 144.0, "DD-PBE0": 143.0, "r²SCAN": 151.0, "PBEsol": 173.0}, {"member": "Ga_Sn, S = 1/2", "HSE06": 154.0, "DD-PBE0": 154.0, "r²SCAN": 161.0, "PBEsol": 180.0}, {"member": "In_Sn, S = 1/2", "HSE06": 154.0, "DD-PBE0": 153.0, "r²SCAN": 169.0, "PBEsol": 170.0}], "agreement": {"margin": 1.0, "all methods": {"on_each_member's_sign": {"agree": 3, "disagree": 0}, "on_each_pair's_order": {"agree": 1, "disagree": 2}}, "DD-PBE0 against HSE06": {"on_each_member's_sign": {"agree": 3, "disagree": 0}, "on_each_pair's_order": {"agree": 2, "disagree": 0, "too_close_to_tell": 1}, "mean_difference": -0.667, "mean_absolute_difference_as_percent_of_the_mean_size": 0.4, "mean_absolute_difference_in_changes_between_members_as_percent_of_their_mean_size": 10.0}, "r²SCAN against HSE06": {"on_each_member's_sign": {"agree": 3, "disagree": 0}, "on_each_pair's_order": {"agree": 2, "disagree": 0, "too_close_to_tell": 1}, "mean_difference": 9.67, "mean_absolute_difference_as_percent_of_the_mean_size": 6.4, "mean_absolute_difference_in_changes_between_members_as_percent_of_their_mean_size": 80.0}, "PBEsol against HSE06": {"on_each_member's_sign": {"agree": 3, "disagree": 0}, "on_each_pair's_order": {"agree": 1, "disagree": 1, "too_close_to_tell": 1}, "mean_difference": 23.7, "mean_absolute_difference_as_percent_of_the_mean_size": 15.7, "mean_absolute_difference_in_changes_between_members_as_percent_of_their_mean_size": 130.0}}}]}